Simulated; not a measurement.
{"property": "local vibrational modes of a defect", "host": "zinc-blende GaAs", "formula": "GaAs", "defect": "C on a site of As paired with Se on a site of As", "symbol": "C_As–Se_As", "charge": "0", "space_group_of_the_host": "F-43m", "series": ["Local modes of C on a site of As paired with another defect, in zinc-blende GaAs", "Local modes of C_As–Se_As in zinc-blende GaAs, by charge", "Local modes of C_As–Se_As(0) across hosts"], "method": "Every value is calculated by DFT, and not measured, in the plane-wave PAW program VASP 6.6.1, and is in the meta-GGA r²SCAN unless it's under another method's name. The cell has 64 sites, on the lattice of r²SCAN in our DFT code, with a shifted 2×2×2 k-mesh, a cutoff of 500 eV and the PAW files As_GW, C_GW_new, Ga_d_GW and Se_GW. Each run began with a rough one in PBEsol. The form and spin that it starts from were the lowest at this charge in HSE06, in a search of many sites, shapes and spins in our DFT code, on an earlier build, in which this charge is stable for some Fermi levels. That leaves out states whose carrier spreads into the host's bands. Such a search misses a lower form in about 4% of cases. r²SCAN relaxed that start, and moved the light atom (C#1) by ±0.02 Å along three axes. The other force constants began as the perfect supercell's in r²SCAN, with guessed springs for new bonds. Those that a local mode needs were then calculated, by further moves along it, until at least 95% of it lay along calculated moves. That analysis is by our own code. To compare methods, r²SCAN, the screened hybrid HSE06 and the GGAs PBEsol and RPBE were each set to relax the defect in a cell of 64 sites with one k-point, and to move it there along the highest of those modes, up to three (only the highest of a degenerate set), allowing for a small change in their shape. All keep that one lattice. Each method's own would change its values. There is no dispersion term, spin–orbit coupling, temperature or zero-point expansion of the lattice.", "lab_check": "For modes of heavier atoms, r²SCAN passed a check against 45 measured lines in semiconductors, with none in an oxide. It found no mode for one. Its harmonic values of the rest were 2.0% off on average and 9% at worst, and its changes between defects in one host were 8% off, with the right sign in 269 of the 270 that were over 3%. HSE06 was about 2% off, and PBEsol and RPBE 3 to 4% too low. Over both H and heavier atoms, 45 isotope shifts were 4.6% off. Most of the measured lines were read in abstracts, reviews and tables, and no mode in a gap of the host's bands was among them.", "known_error": "No larger cell was tried in this host. In silicon, a cell of this size with this k-mesh mostly gave wavenumbers up to 3% lower than one of 216 sites, and another structure for H beside Pt or Ag. Harder PAW files at 950 eV changed 115 defects' modes by 0.5% on average and 7% at most. Moving every atom changed three defects' by at most 0.2%. A mode near a band's edge can count as local in one cell and not in another, and one can be missed if it's weakly localised, above all in a gap, or if it lies mostly on a displaced neighbour. Under 1,000 cm⁻¹ HSE06's values, which come from its forces, are now and then rough. ", "definitions": "A local mode here lies outside the perfect crystal's phonon bands (over 1% above their top, or in a gap and 2.5% clear of them), and has at least 30% of its kinetic energy on the light atoms and their neighbours. The defect's other atoms may have modes of their own, which are given apart, and only where they were calculated and lie over 2% above the bands. The point group is that of the atoms within about 3 Å of the defect, to 0.05 Å. Modes that it makes degenerate are given as one, at their mean, since the cell's shape and its k-points can split them, and can lower the point group too. Wavenumbers are harmonic unless they're called anharmonic, and are for each element's commonest isotope. Whether a mode shows in infrared absorption or Raman scattering isn't calculated. A light atom's force constants and own wavenumbers are with every other atom held, along its three principal axes, and aren't lines of a spectrum. Its quartiles are those of the wavenumbers among which its kinetic energy along that axis is shared once all atoms move. Inside the host's bands these are rough, since they rest mostly on the perfect crystal's force constants, and are no sharp lines. A small v is a vacancy.", "structure_in_r²SCAN": {"shape": "One C lies on a 4-fold site of As, with 4 Ga at 2.03 to 2.07 Å. One Se lies on a 4-fold site of As, with 4 Ga at 2.55 to 2.69 Å. Those two atoms are 3.96 Å apart.", "point_group": "Cs", "atoms_Å": {"C#1": "0.000 0.000 0.000", "Ga#2": "1.120 -1.120 1.271", "Ga#3": "-1.190 -1.190 -1.181", "Ga#4": "1.189 1.190 -1.181", "Ga#5": "-1.195 1.195 1.191", "Se#6": "2.801 -2.801 0.006"}, "largest_force_left_eV/Å": 0.009}, "electrons_in_r²SCAN": {"net_spin_μB": 0, "least_gap_within_one_spin_at_the_k_point_eV": 1.61, "energies_of_other_net_spins_above_it_unrelaxed_with_64_sites_and_one_k_point_eV": {"2 μB": 1.58}}, "top_of_the_host's_phonon_bands_in_r²SCAN": "285 cm⁻¹, from the force constants of a perfect cell of 216 sites. Those lack the long-range field of the longest longitudinal optical waves, which may lie higher, or in a gap. Without that field a gap among the optical bands can also close, and a mode in it then isn't listed.", "local_modes": [{"r²SCAN_wavenumber_cm⁻¹": 585, "degeneracy": 1, "lies": "105% above the host's phonon bands", "motion": "It mainly stretches Ga#2–C#1.", "shares_of_its_kinetic_energy": {"C#1": 0.94, "Ga#2": 0.04}, "moves_for_a_longest_of_1": {"C#1": "-0.35 0.35 -0.87", "Ga#2": "0.04 -0.04 0.06"}, "changes_of_bonds_with_those_moves": {"C#1–Ga#2": 1.02, "C#1–Ga#4": -0.54, "C#1–Ga#3": -0.54, "C#1–Ga#5": 0.1}, "direction_of_C#1's_move": "25° from a ⟨111⟩ direction", "isotopes_in_r²SCAN": [{"change": "¹³C in place of ¹²C at C#1", "wavenumber_cm⁻¹": 563, "shift_cm⁻¹": -21.5}], "by_method_with_64_sites_and_one_k_point_cm⁻¹": {"r²SCAN": 575, "HSE06": 588, "PBEsol": 567, "RPBE": 575}, "methods'_range_as_%_of_their_mean": 3.6}, {"r²SCAN_wavenumber_cm⁻¹": 566, "degeneracy": 1, "lies": "98% above the host's phonon bands", "shares_of_its_kinetic_energy": {"C#1": 0.94, "Ga#3": 0.03, "Ga#4": 0.03}, "moves_for_a_longest_of_1": {"C#1": "0.71 0.71 0.00", "Ga#3": "-0.05 -0.05 -0.03", "Ga#4": "-0.05 -0.05 0.03"}, "changes_of_bonds_with_those_moves": {"C#1–Ga#4": -0.89, "C#1–Ga#3": 0.89}, "direction_of_C#1's_move": "0° from a ⟨110⟩ direction", "isotopes_in_r²SCAN": [{"change": "¹³C in place of ¹²C at C#1", "wavenumber_cm⁻¹": 545, "shift_cm⁻¹": -20.9}], "by_method_with_64_sites_and_one_k_point_cm⁻¹": {"r²SCAN": 574, "HSE06": 585, "PBEsol": 566, "RPBE": 574}, "methods'_range_as_%_of_their_mean": 3.4}, {"r²SCAN_wavenumber_cm⁻¹": 545, "degeneracy": 1, "lies": "91% above the host's phonon bands", "motion": "It mainly stretches Ga#5–C#1.", "shares_of_its_kinetic_energy": {"C#1": 0.94, "Ga#5": 0.04}, "moves_for_a_longest_of_1": {"C#1": "0.62 -0.61 -0.50", "Ga#5": "-0.05 0.05 0.05"}, "changes_of_bonds_with_those_moves": {"C#1–Ga#2": -0.4, "C#1–Ga#4": -0.31, "C#1–Ga#3": -0.31, "C#1–Ga#5": 1.08}, "direction_of_C#1's_move": "6° from a ⟨111⟩ direction", "isotopes_in_r²SCAN": [{"change": "¹³C in place of ¹²C at C#1", "wavenumber_cm⁻¹": 525, "shift_cm⁻¹": -20.1}], "by_method_with_64_sites_and_one_k_point_cm⁻¹": {"r²SCAN": 547, "HSE06": 557, "PBEsol": 536, "RPBE": 543}, "methods'_range_as_%_of_their_mean": 3.9}], "light_atoms_in_r²SCAN": [{"atom": "C#1", "neighbours_Å": {"Ga#2": 2.031, "Ga#4": 2.056, "Ga#3": 2.056, "Ga#5": 2.067}, "principal_axes": [{"axis": "0.34 -0.34 0.88", "force_constant_eV/Å²": 14.2, "own_wavenumber_cm⁻¹": 567, "quartiles_cm⁻¹": [580, 580, 580]}, {"axis": "0.71 0.71 0.01", "force_constant_eV/Å²": 13.3, "own_wavenumber_cm⁻¹": 549, "quartiles_cm⁻¹": [570, 570, 570]}, {"axis": "0.62 -0.62 -0.48", "force_constant_eV/Å²": 12.3, "own_wavenumber_cm⁻¹": 529, "quartiles_cm⁻¹": [540, 540, 540]}]}], "bonds_by_method_with_64_sites_and_one_k_point_Å": {"mean from C#1 to Ga#2, Ga#4, Ga#3 and Ga#5": {"r²SCAN": 2.052, "HSE06": 2.047, "PBEsol": 2.043, "RPBE": 2.047}}, "host_crystal": {"primitive_cell_Å": ["2.8340 -2.8341 0.0000", "-2.8340 0.0000 -2.8340", "2.8340 2.8341 0.0000"], "supercell_matrices": {"64 sites": [[2, 4, 2], [2, 0, 2], [2, 0, -2]]}}, "run_times": ["r²SCAN relaxation, force constants and local modes, in VASP, in the small cell, on a 2×2×2 k-mesh (64 atoms): 3,965 s on 32 vCPUs (AMD EPYC).", "r²SCAN relaxation and displacements, in VASP, in the small cell (64 atoms): 1,050 s on 16 vCPUs (Intel Xeon).", "HSE06 relaxation and displacements, in VASP, in the small cell (64 atoms): 1,932 s on 32 vCPUs (Intel Xeon).", "PBEsol relaxation and displacements, in VASP, in the small cell (64 atoms): 793 s on 16 vCPUs (AMD EPYC).", "RPBE relaxation and displacements, in VASP, in the small cell (64 atoms): 534 s on 16 vCPUs (AMD EPYC).", "r²SCAN single point at another spin, in VASP, in the small cell (64 atoms): 144 s on 32 vCPUs (AMD EPYC)."]}